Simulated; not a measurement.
{"material": "amorphous Si₅₉Al₂₁Ta₂₀ oxide", "family": "silicate, aluminate and oxynitride glasses", "design": {"Al": 21, "Mg": 0, "Sr": 0, "La": 0, "Y": 0, "Sc": 0, "Ta": 20, "Ti": 0, "nitrogen": 0}, "nominal_atomic_percent": {"Si": 19.7, "Al": 7.01, "Ta": 6.68, "O": 66.61}, "method": "One small cell of this glass, which a learned potential quenched from the melt. r²SCAN in the DFT code relaxed the atoms without spin, in a cell whose volume the potential had set, and HSE06 was run on the result. A gap lies between a cell's highest filled and lowest empty levels at Γ, so tail and defect states count. The formation energy is from the elements' crystals and O₂ and N₂ molecules, with no correction. The quench is many orders of magnitude faster than any real melt's, and the glass has no hydrogen or pores, so a deposited film may be denser or lighter. This composition may crystallise or unmix when it is really melted.", "check_against_measurements": "None of these values has been checked against measurements.", "atoms_in_the_cell": {"Al": 5, "O": 52, "Si": 16, "Ta": 5}, "shows_crystalline_order": false, "formation_energy_ev_per_atom": -2.932, "r2scan_gap_ev": 3.888, "hse06_gap_ev": 5.097, "relaxation": {"converged": true, "steps": 9, "energy_change_ev": -0.157, "largest_force_left_ev_per_angstrom": 0.015}, "structure_from_the_learned_potential": {"cubic_cell_side_angstrom": 10.616, "positions_angstrom": {"Al": [[5.001, 1.657, 6.561], [1.25, 2.826, 3.109], [10.608, 4.575, 6.641], [4.528, 4.09, 8.589], [10.352, 1.573, 5.531]], "O": [[5.735, 8.25, 7.875], [8.771, 5.293, 3.314], [7.357, 2.658, 2.496], [3.792, 4.79, 5.245], [5.8, 1.809, 4.95], [5.69, 0.124, 7.027], [1.995, 9.56, 5.185], [4.697, 6.152, 3.252], [3.252, 0.023, 1.012], [1.369, 9.856, 2.665], [8.679, 9.975, 1.231], [6.567, 4.826, 4.689], [10.291, 7.987, 5.981], [6.986, 10.225, 3.085], [1.689, 5.989, 9.879], [2.555, 2.435, 2.085], [10.01, 10.257, 9.232], [7.149, 1.754, 10.462], [5.066, 1.879, 1.791], [1.004, 3.544, 10.529], [9.109, 4.536, 5.801], [5.312, 6.821, 5.775], [2.398, 6.823, 4.269], [8.993, 8.948, 3.925], [0.707, 2.881, 6.48], [6.89, 4.931, 1.165], [3.46, 0.537, 3.567], [1.432, 1.212, 8.406], [2.507, 3.711, 8.378], [5.311, 2.995, 7.576], [1.71, 8.356, 0.494], [9.195, 4.372, 0.446], [7.827, 9.183, 6.437], [3.198, 1.775, 6.5], [3.214, 7.55, 7.04], [1.006, 1.338, 4.259], [4.927, 3.704, 10.264], [7.387, 10.04, 8.945], [4.73, 5.77, 8.218], [0.01, 4.689, 8.346], [8.049, 6.887, 5.248], [10.36, 6.615, 1.101], [10.425, 2.867, 2.202], [3.545, 8.396, 2.371], [2.363, 6.157, 1.759], [1.471, 4.216, 4.102], [7.824, 7.639, 1.935], [1.292, 5.758, 6.191], [10.313, 0.328, 6.684], [8.781, 1.606, 4.75], [9.676, 1.806, 10.506], [1.283, 9.187, 7.808]], "Si": [[0.432, 10.566, 8.051], [1.974, 0.015, 3.974], [8.117, 9.136, 2.548], [1.304, 6.768, 0.651], [10.219, 3.123, 0.644], [4.774, 7.074, 7.3], [3.3, 6.885, 2.86], [3.613, 1.255, 2.067], [8.129, 5.341, 4.829], [5.144, 5.607, 4.744], [2.458, 9.326, 1.555], [1.268, 4.531, 9.304], [6.643, 9.575, 7.542], [8.773, 8.309, 5.436], [2.036, 2.341, 7.414], [2.26, 5.296, 4.948]], "Ta": [[1.57, 8.113, 6.307], [8.522, 0.312, 10.227], [6.248, 3.083, 0.821], [7.175, 1.398, 3.825], [8.561, 5.831, 1.57]]}}, "structure_relaxed_by_dft": {"cubic_cell_side_angstrom": 10.616, "positions_angstrom": {"Al": [[5.016, 1.717, 6.532], [1.251, 2.813, 3.122], [10.61, 4.568, 6.654], [4.616, 4.151, 8.56], [10.364, 1.545, 5.559]], "O": [[5.778, 8.295, 7.85], [8.786, 5.282, 3.298], [7.34, 2.606, 2.519], [3.802, 4.796, 5.264], [5.776, 1.858, 4.901], [5.737, 0.18, 6.976], [2.003, 9.556, 5.197], [4.683, 6.134, 3.249], [3.206, 10.61, 0.989], [1.354, 9.831, 2.67], [8.628, 9.965, 1.216], [6.576, 4.835, 4.683], [10.305, 8.015, 5.933], [6.974, 10.239, 3.114], [1.702, 5.977, 9.868], [2.526, 2.409, 2.067], [10.028, 10.231, 9.262], [7.159, 1.768, 10.45], [5.028, 1.85, 1.719], [0.967, 3.566, 10.564], [9.123, 4.568, 5.789], [5.346, 6.833, 5.766], [2.395, 6.799, 4.268], [9.005, 8.992, 3.904], [0.693, 2.857, 6.511], [6.842, 4.936, 1.254], [3.446, 0.51, 3.534], [1.447, 1.179, 8.428], [2.482, 3.706, 8.392], [5.352, 3.08, 7.501], [1.668, 8.329, 0.499], [9.112, 4.304, 0.487], [7.857, 9.216, 6.403], [3.208, 1.791, 6.535], [3.271, 7.64, 6.982], [1.009, 1.313, 4.271], [5.028, 3.717, 10.215], [7.409, 10.089, 8.913], [4.727, 5.839, 8.213], [10.599, 4.691, 8.36], [8.056, 6.914, 5.212], [10.345, 6.544, 1.079], [10.419, 2.864, 2.234], [3.519, 8.379, 2.37], [2.341, 6.134, 1.765], [1.474, 4.188, 4.147], [7.802, 7.637, 1.981], [1.317, 5.755, 6.223], [10.338, 0.283, 6.697], [8.794, 1.627, 4.818], [9.696, 1.776, 10.548], [1.282, 9.141, 7.831]], "Si": [[0.447, 10.542, 8.078], [1.97, 10.606, 3.964], [8.08, 9.145, 2.552], [1.282, 6.732, 0.647], [10.193, 3.119, 0.678], [4.811, 7.129, 7.279], [3.288, 6.866, 2.854], [3.578, 1.228, 2.032], [8.13, 5.361, 4.811], [5.145, 5.611, 4.746], [2.429, 9.297, 1.548], [1.247, 4.521, 9.313], [6.672, 9.627, 7.506], [8.79, 8.338, 5.403], [2.038, 2.334, 7.448], [2.269, 5.285, 4.963]], "Ta": [[1.578, 8.111, 6.315], [8.526, 0.323, 10.225], [6.25, 3.049, 0.829], [7.202, 1.393, 3.876], [8.497, 5.813, 1.563]]}}, "run_times": ["a learned potential's quench at 7 K/ps in LAMMPS, 4 melts to a run, 4 runs (398 to 401 atoms): 2,603 to 5,820 s each on 4 vCPUs (AMD EPYC, Intel Xeon).", "a learned potential's quench of 6 small cells in LAMMPS (78 atoms): 349 s on 4 vCPUs (AMD EPYC).", "r²SCAN relaxation, 6 runs (78 to 83 atoms): 34 to 67 s each on 16 vCPUs (AMD EPYC, Intel Xeon).", "r²SCAN single point, 6 runs (78 to 83 atoms): 6 to 12 s each on 16 vCPUs (AMD EPYC, Intel Xeon).", "HSE06 single point, 6 runs (78 to 83 atoms): 13 to 35 s each on 16 vCPUs (AMD EPYC, Intel Xeon)."]}